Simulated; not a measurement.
{"series": "S in place of Ta at the dislocations of Ta", "what_changes": "the dislocation", "about": "These values are gathered from the members' own records, and the series may have further members that aren't given here. A pair of members is compared in the methods that have both. The methods disagree on it if two put it in opposite orders, each by more than any stated margin, and it's otherwise too close to tell if one is within that margin. Signs are counted likewise. A percentage is null where the mean size is within the margin. Agreement between methods doesn't show that they're right.", "quantities": [{"quantity": "the binding energy at the best place found, in eV (positive for attraction)", "methods_and_checks": ["Plane-wave PAW DFT, on periodic arrays of dislocations 1 to 4 nm apart. PBEsol relaxed the structures, or RPBE those of Fe, Co and Ni, and the other methods are single points. This kind of calculation narrowly missed its check against measurements. r²SCAN gave 9 of 13 bindings within a factor of 1.5 (median error 18%), while H in Al, N in Fe, O in Ta and Ag in Al were 36 to 70% too weak. Differences between like cases had 13 of 16 signs right, but a median error of 53%, where 50% was allowed. That covers only the hosts Al, Fe, Ni, Cu, Ag, Ta and W."], "members": [{"member": "1/2⟨111⟩ 71° mixed dislocation", "PBEsol": 1.79, "r²SCAN": 1.85, "RPBE": 1.69}, {"member": "1/2⟨111⟩ edge dislocation", "PBEsol": 1.62, "r²SCAN": 1.62, "RPBE": 1.49}, {"member": "1/2⟨111⟩ screw dislocation", "PBEsol": 0.99, "r²SCAN": 1.03, "RPBE": 0.87}, {"member": "⟨100⟩ edge dislocation", "PBEsol": 2.92, "r²SCAN": 2.96, "RPBE": 2.63}], "agreement": {"margin": 0.03, "all methods": {"on_each_member's_sign": {"agree": 4, "disagree": 0}, "on_each_pair's_order": {"agree": 6, "disagree": 0}}, "r²SCAN against PBEsol": {"on_each_member's_sign": {"agree": 4, "disagree": 0}, "on_each_pair's_order": {"agree": 6, "disagree": 0}, "mean_difference": 0.035, "mean_absolute_difference_as_percent_of_the_mean_size": 1.9, "mean_absolute_difference_in_changes_between_members_as_percent_of_their_mean_size": 3.0}, "RPBE against PBEsol": {"on_each_member's_sign": {"agree": 4, "disagree": 0}, "on_each_pair's_order": {"agree": 6, "disagree": 0}, "mean_difference": -0.16, "mean_absolute_difference_as_percent_of_the_mean_size": 8.7, "mean_absolute_difference_in_changes_between_members_as_percent_of_their_mean_size": 9.7}}}]}